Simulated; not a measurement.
{"material": "P2₁/m MoTe₂(001) on P4₂/ncm AuI(001)", "family": "metals on semiconductors and insulators", "design": {"substrate": "AuI", "film": "MoTe2 P2_1/m", "fit": 1}, "method": "One abrupt interface between two stoichiometric slabs in vacuum, at 0 K, with the film strained to the substrate. Indices are on the axes of each space group's standard setting. Each crystal was relaxed beforehand in r²SCAN+rVV10 in VASP. The learned potential PET-MAD ranked its faces and endings, and with D3 chose the arrangement, and but for magnetic metals and some other magnets set the film's thinning and inner displacements and each slab's far face, which DFT holds as they are. r²SCAN+rVV10 in our DFT code (PAW, 480 eV, dipole correction) relaxed up to 6 Å on each side of the interface, and the same atoms of each slab alone, for up to three pairs of endings. The values are those of the pair with the highest work of separation less the cost of its two cuts, which is the potential's less what the bare slabs gain in DFT. Band edges are those of the unstrained bulk crystals in HSE06, plus any spin–orbit shift from r²SCAN in VASP, lined up by the atoms' potentials in each slab's middle, and followed to the interface along any field there.", "check_against_measurements": {"summary": "The barriers were compared with published measurements on 249 pairs, whatever face was measured and with a pair's two barriers related by its measured gap, and were 0.45 eV off for electrons and 0.53 for holes (root mean square), with the largest misses on wide gaps. Their differences between two substrates under one metal beat predicting none, though for electrons only narrowly without the gaps of over 5 eV, but those between two metals on one substrate didn't: they were 0.44 eV off against 0.38, though 70% of those measured at 0.2 eV or more had the right sign. The works were compared with those of 62 pairs, mostly from liquid drops on ceramics or glass and then raised by 28% (the median by which the solid metals' calculated surface energies exceed their liquids' measured surface tensions), and were 0.76 J/m² too high on average, most of all on nitrides, SiC and diamond, and their differences were worse than predicting none (1.04 against 0.54 J/m²). The dipole is unchecked. Where two metals' barriers were calculated to differ by 0.65 eV or more, the measured difference was typically a third of that, so a ranking of metals is the calculation's, and may not hold in real contacts. The 25 electron barriers that were calculated at 0.6 eV or less, with 1.5 eV or more for holes, were 0.5 eV too low on average. About a fifth of the library was added after this comparison: most of its magnets, ordered alloys and semimetals, every crystal of over 24 atoms, and those with Pr, Nd or a noble gas. Eleven electron barriers with those metals, seven of them Cr's, were then 0.77 eV off, or 0.43 without Cr on BN, which was 2.2 eV too low. Three more were stopped unfinished.", "properties": {"electron barrier": {"bar": "missed, with an error in a change of substrate of 0.63 eV, against a bar of 0.40 and 1.31 for predicting no change", "least_change_taken_as_resolved": "0.65 eV"}, "hole barrier": {"bar": "missed, with an error in a change of substrate of 0.80 eV, against a bar of 0.40 and 1.71 for predicting no change", "least_change_taken_as_resolved": "0.8 eV"}}, "failed": {"a barrier's change between two metals on one substrate": "an error of 0.44 eV, against a bar of 0.40 and 0.38 for predicting no change", "work of separation": "an error in a change of 1.04 J/m², against a bar of 0.45 and 0.54 for predicting no change"}}, "known_limit": "Against measurements of liquid metals on crystals with a gap, this method's works of separation did worse than predicting no change. They are those of ideal, clean faces, and can be many times the measured ones, above all on diamond, SiC and nitrides.", "warnings": ["Nothing tests how far the two crystals would react in time, or whether this interface could be grown. Other faces, endings or oxygen contents can give very different values."], "caution": "Some of these results are doubtful; see the notes after them.", "substrate": {"formula": "AuI", "space_group": "P4_2/ncm", "lattice_lengths_A": [4.278, 4.278, 13.999], "face": "(001)", "cells_in_the_ending": 1, "outer_planes_before_relaxing": "I, Au₂ at 2.1 Å", "on_the_relaxed_bare_face": "each element's outermost atom lies at a depth of 0.0 Å for I and 2.2 Å for Au", "hse06_gap_eV": 2.1, "r2scan_rvv10_gap_without_spin_orbit_coupling_eV": 1.67, "spin_orbit_coupling_included": true, "bare_ionisation_energy_eV": 5.13, "bare_electron_affinity_eV": 3.03}, "film": {"formula": "MoTe2", "space_group": "P2_1/m", "lattice_lengths_A": [6.331, 3.497, 14.167], "face": "(001)", "cells_in_the_ending": 1, "outer_planes_before_relaxing": "Te, Te at 0.6 Å, Mo₂ at 2.1 Å", "on_the_relaxed_bare_face": "each element's outermost atom lies at a depth of 0.0 Å for Te and 1.9 Å for Mo", "note": "The lattice lengths are the unstrained crystal's, and the bare levels the strained film's.", "bare_work_function_eV": 4.81}, "fit": "5 cells of MoTe₂(001) on 6 of AuI(001), with [1-20] along [120], in 109.8 Å² and 132 atoms; the film is strained by +1.7% and −2.5% in the plane and +0.8% along its normal", "values": {"electron_barrier_eV": 1.72, "hole_barrier_eV": 0.38, "work_of_separation_J_per_m2": 0.24, "shortest_distance_across_A": 3.75, "interface_dipole_eV": 0.07}, "standard_errors": {"shortest_distance_across_A": 0.01}, "definitions": {"electron_barrier_eV": "The substrate's conduction edge less the Fermi level.", "hole_barrier_eV": "The Fermi level less the substrate's valence edge.", "work_of_separation_J_per_m2": "The energy to part the interface into two relaxed slabs, with the film still strained.", "shortest_distance_across_A": "The shortest distance between an atom of the substrate and one of the film.", "interface_dipole_eV": "How far joining raises the film's levels against the substrate's, from where a common vacuum level puts them.", "standard_errors": "Rough allowances for tied endings, a field in a slab, charge in r²SCAN's bands or a semimetal's gap on the k-mesh. They aren't statistical, and leave out the method's own error."}, "search": ["the learned potential PET-MAD, with D3's dispersion, relaxed 32 placings of 2 pairs of endings, and has a work of separation of 0.26 J/m² for this one", "AuI ends, before relaxing and in one cell of its face, in I, Au₂ at 2.1 Å", "MoTe₂ ends, before relaxing and in one cell of its face, in Te, Te at 0.6 Å, Mo₂ at 2.1 Å"], "other_endings": ["in the same DFT with MoTe₂ ending in another arrangement of the same planes, which ranks 0.00 J/m² behind: electron barrier 1.71 eV, hole barrier 0.39 eV, dipole +0.07 eV and work of separation 0.24 J/m², with a bare work function of 4.81 eV for MoTe₂ and Te–I nearest across (its joined cell's furthest atom, of Te, moved 0.29 Å)", "another pair of endings ties with the first, in this ranking or in the potential's alone, so its values could have come first"], "bonding": "shortest distance across 3.75 Å (Te–I, the film's atom first); contacts within 1.17 times their covalent radii and 0.7 Å of both atoms' shortest: none", "structure": {"cell_A": [[4.278, 8.555, 0.0], [-8.555, 8.555, 0.0], [0.0, 0.0, 46.08]], "symbols": "I Au Au I I Au Au I I Au Au I I Au Au I I Au Au I I Au Au I I Au Au I I Au Au I I Au Au I I Au Au I I Au Au I I Au Au I I Au Au I I Au Au I I Au Au I I Au Au I I Au Au I I Au Au I Te Te Mo Mo Te Te Te Te Mo Mo Te Te Te Te Mo Mo Te Te Te Te Mo Mo Te Te Te Te Mo Mo Te Te Te Te Mo Mo Te Te Te Te Mo Mo Te Te Te Te Mo Mo Te Te Te Te Mo Mo Te Te Te Te Mo Mo Te Te", "substrate_atoms": 72, "positions_from_the_learned_potential_A": [[-4.28, 6.42, 6.67], [-3.21, 5.35, 8.84], [-1.07, 7.49, 8.84], [-2.14, 4.28, 11.0], [-4.28, 6.42, 13.71], [-1.07, 5.35, 15.85], [-3.21, 7.49, 15.85], [-2.14, 4.28, 18.0], [-4.25, 6.36, 20.72], [-3.19, 5.33, 22.92], [-1.09, 7.49, 22.93], [-2.12, 4.27, 25.11], [-4.28, 10.7, 6.67], [-3.21, 9.63, 8.84], [-1.07, 11.77, 8.84], [-2.14, 8.56, 11.0], [-4.28, 10.69, 13.71], [-1.07, 9.62, 15.85], [-3.21, 11.76, 15.85], [-2.14, 8.56, 18.0], [-4.25, 10.63, 20.7], [-3.2, 9.59, 22.9], [-1.08, 11.76, 22.9], [-2.17, 8.54, 25.11], [-4.28, 14.98, 6.67], [-3.21, 13.9, 8.84], [-5.34, 7.49, 8.84], [-2.14, 12.83, 11.0], [-4.28, 14.97, 13.71], [-1.07, 13.9, 15.85], [-3.21, 16.04, 15.85], [-2.14, 12.83, 18.0], [-4.29, 14.98, 20.68], [-3.23, 13.89, 22.84], [-5.35, 7.46, 22.84], [-2.19, 12.84, 25.03], [0.0, 2.14, 6.67], [-7.49, 9.63, 8.84], [-5.34, 11.77, 8.84], [-6.42, 8.56, 11.0], [-0.0, 2.14, 13.71], [-5.35, 9.62, 15.85], [1.07, 3.21, 15.85], [-6.42, 8.56, 18.0], [-0.04, 2.2, 20.69], [-7.51, 9.65, 22.81], [-5.34, 11.74, 22.82], [-6.45, 8.56, 24.97], [0.0, 6.42, 6.67], [1.07, 5.35, 8.84], [3.21, 7.49, 8.84], [2.14, 4.28, 11.0], [0.0, 6.42, 13.71], [-5.35, 13.9, 15.85], [1.07, 7.49, 15.85], [2.14, 4.28, 18.0], [-0.03, 6.46, 20.73], [1.06, 5.36, 22.86], [3.2, 7.5, 22.84], [-6.39, 12.82, 24.99], [0.0, 10.7, 6.67], [1.07, 9.63, 8.84], [-1.07, 3.21, 8.84], [2.14, 8.56, 11.0], [0.0, 10.69, 13.71], [3.21, 9.62, 15.85], [1.07, 11.76, 15.85], [2.14, 8.56, 18.0], [0.0, 10.69, 20.74], [1.07, 9.62, 22.9], [-1.09, 3.23, 22.9], [2.18, 8.54, 25.05], [-4.78, 14.85, 39.41], [-6.47, 8.87, 38.85], [2.72, 7.85, 37.45], [-3.24, 15.34, 37.25], [1.67, 5.77, 35.88], [-4.3, 16.9, 35.3], [1.74, 7.6, 32.46], [-3.41, 15.3, 31.83], [2.78, 6.04, 30.5], [-6.65, 8.85, 30.29], [3.83, 8.12, 28.9], [-5.6, 7.24, 28.36], [-3.93, 11.43, 39.41], [-1.34, 14.0, 38.85], [-4.98, 12.99, 37.45], [-2.39, 11.92, 37.25], [-6.03, 10.91, 35.88], [-3.44, 13.48, 35.3], [-5.97, 12.74, 32.45], [-2.57, 11.87, 31.87], [-4.91, 11.16, 30.5], [-1.5, 13.91, 30.3], [-3.87, 13.25, 28.9], [-0.44, 12.38, 28.34], [-3.07, 8.01, 39.41], [-0.49, 10.58, 38.85], [-4.12, 9.57, 37.45], [-1.53, 8.5, 37.25], [-5.17, 7.48, 35.88], [-2.59, 10.06, 35.3], [-5.13, 9.31, 32.47], [-1.72, 8.46, 31.87], [-4.07, 7.77, 30.51], [-0.66, 10.54, 30.31], [-3.02, 9.83, 28.91], [0.37, 8.98, 28.35], [-2.22, 4.58, 39.41], [0.37, 7.15, 38.85], [-3.27, 6.14, 37.45], [-0.68, 5.07, 37.25], [-0.04, 12.62, 35.88], [-1.73, 6.64, 35.3], [-4.25, 5.89, 32.45], [-0.84, 5.03, 31.85], [-3.19, 4.31, 30.51], [0.19, 7.13, 30.31], [-2.17, 6.42, 28.92], [1.21, 5.56, 28.36], [2.91, 9.72, 39.41], [1.23, 3.73, 38.85], [-2.41, 2.72, 37.45], [0.18, 1.65, 37.25], [0.81, 9.19, 35.88], [-0.88, 3.21, 35.3], [0.88, 11.02, 32.46], [0.0, 1.61, 31.87], [1.93, 9.46, 30.5], [1.06, 3.66, 30.29], [-1.3, 2.98, 28.9], [-6.44, 10.69, 28.32]], "relaxed_positions_A": [[-4.28, 6.42, 6.67], [-3.21, 5.35, 8.84], [-1.07, 7.49, 8.84], [-2.14, 4.28, 11.0], [-4.28, 6.42, 13.71], [-1.07, 5.35, 15.85], [-3.21, 7.49, 15.85], [-2.14, 4.28, 18.0], [-4.26, 6.37, 20.75], [-3.2, 5.34, 22.93], [-1.1, 7.51, 22.94], [-2.14, 4.28, 25.1], [-4.28, 10.7, 6.67], [-3.21, 9.63, 8.84], [-1.07, 11.77, 8.84], [-2.14, 8.56, 11.0], [-4.28, 10.69, 13.71], [-1.07, 9.62, 15.85], [-3.21, 11.76, 15.85], [-2.14, 8.56, 18.0], [-4.24, 10.64, 20.71], [-3.2, 9.6, 22.89], [-1.09, 11.78, 22.91], [-2.18, 8.56, 25.1], [-4.28, 14.98, 6.67], [-3.21, 13.9, 8.84], [-5.34, 7.49, 8.84], [-2.14, 12.83, 11.0], [-4.28, 14.97, 13.71], [-1.07, 13.9, 15.85], [-3.21, 16.04, 15.85], [-2.14, 12.83, 18.0], [-4.29, 14.99, 20.68], [-3.23, 13.9, 22.82], [-5.36, 7.47, 22.85], [-2.21, 12.87, 25.02], [0.0, 2.14, 6.67], [-7.49, 9.63, 8.84], [-5.34, 11.77, 8.84], [-6.42, 8.56, 11.0], [0.0, 2.14, 13.71], [-5.35, 9.62, 15.85], [1.07, 3.21, 15.85], [-6.42, 8.56, 18.0], [-0.06, 2.22, 20.71], [-7.52, 9.67, 22.81], [-5.34, 11.75, 22.81], [-6.46, 8.59, 24.95], [0.0, 6.42, 6.67], [1.07, 5.35, 8.84], [3.21, 7.49, 8.84], [2.14, 4.28, 11.0], [0.0, 6.42, 13.71], [-5.35, 13.9, 15.85], [1.07, 7.49, 15.85], [2.14, 4.28, 18.0], [-0.04, 6.48, 20.75], [1.06, 5.38, 22.86], [3.2, 7.51, 22.83], [-6.39, 12.82, 24.96], [0.0, 10.7, 6.67], [1.07, 9.63, 8.84], [-1.07, 3.21, 8.84], [2.14, 8.56, 11.0], [0.0, 10.69, 13.71], [3.21, 9.62, 15.85], [1.07, 11.76, 15.85], [2.14, 8.56, 18.0], [-0.01, 10.7, 20.77], [1.07, 9.63, 22.91], [-1.1, 3.25, 22.9], [2.19, 8.54, 25.03], [-4.55, 14.89, 39.55], [-6.24, 8.9, 39.0], [2.96, 7.89, 37.6], [-3.01, 15.38, 37.4], [1.9, 5.81, 36.03], [-4.06, 16.94, 35.44], [1.72, 7.58, 32.45], [-3.44, 15.26, 31.84], [2.75, 6.02, 30.49], [-6.67, 8.81, 30.27], [3.8, 8.12, 28.9], [-5.62, 7.23, 28.34], [-3.69, 11.46, 39.55], [-1.11, 14.04, 39.0], [-4.74, 13.02, 37.6], [-2.15, 11.96, 37.4], [-5.8, 10.94, 36.03], [-3.21, 13.52, 35.44], [-5.99, 12.72, 32.44], [-2.59, 11.84, 31.85], [-4.95, 11.15, 30.5], [-1.54, 13.94, 30.28], [-3.9, 13.26, 28.91], [-0.5, 12.37, 28.35], [-2.84, 8.04, 39.55], [-0.25, 10.61, 39.0], [-3.89, 9.6, 37.6], [-1.3, 8.53, 37.4], [-4.94, 7.52, 36.03], [-2.35, 10.09, 35.44], [-5.14, 9.29, 32.44], [-1.74, 8.41, 31.86], [-4.09, 7.72, 30.5], [-0.69, 10.52, 30.3], [-3.05, 9.84, 28.92], [0.33, 8.96, 28.35], [-1.98, 4.62, 39.55], [0.6, 7.19, 39.0], [-3.03, 6.18, 37.6], [-0.44, 5.11, 37.4], [0.19, 12.65, 36.03], [-1.5, 6.67, 35.44], [-4.28, 5.86, 32.45], [-0.87, 4.99, 31.85], [-3.23, 4.3, 30.51], [0.16, 7.11, 30.29], [-2.19, 6.41, 28.92], [1.18, 5.55, 28.34], [3.15, 9.75, 39.55], [1.46, 3.77, 39.0], [-2.18, 2.76, 37.6], [0.41, 1.69, 37.4], [1.05, 9.23, 36.03], [-0.64, 3.25, 35.44], [0.86, 11.0, 32.45], [-0.02, 1.57, 31.83], [1.9, 9.43, 30.5], [1.02, 3.69, 30.28], [-1.33, 2.99, 28.91], [-6.49, 10.67, 28.33]], "largest_force_eV_per_A": 0.042}, "notes_on_the_results": {"warnings": ["MoTe₂ has few states at its Fermi level, which its faces, strain or doping can therefore move, and it's calculated without spin–orbit coupling."]}, "run_times": ["structure search with the learned potential PET-MAD and D3 (132 atoms): 162 s on 16 vCPUs (AMD EPYC).", "r²SCAN+rVV10 potentials and edges of a bulk crystal in our DFT code (8 atoms): 5 s on 16 vCPUs (AMD EPYC).", "HSE06 band edges of a bulk crystal in our DFT code (8 atoms): 18 s on 16 vCPUs (AMD EPYC).", "r²SCAN+rVV10 relaxation of a slab in our DFT code, 5 runs (60 to 132 atoms): 100 to 902 s each on 16 vCPUs (AMD EPYC).", "r²SCAN+rVV10 single point of a slab in our DFT code, 2 runs (132 atoms): 480 to 1,224 s each on 60 vCPUs (Intel Xeon).", "r²SCAN+rVV10 single point of a slab in our DFT code, 3 runs (60 to 72 atoms): 182 to 332 s each on 16 vCPUs (AMD EPYC, Intel Xeon)."]}